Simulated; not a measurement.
{"series": "On MnCl₂(10-14), one Mn atom takes one N₂H₄ after another", "what_changes": "their number", "about": "These values are gathered from the members' own records, and the series may have further members that aren't given here. A pair of members is compared in the methods that have both. The methods disagree on it if two put it in opposite orders, each by more than any stated margin, and it's otherwise too close to tell if one is within that margin. Signs are counted likewise. A percentage is null where the mean size is within the margin. Agreement between methods doesn't show that they're right.", "quantities": [{"quantity": "the energy to take up the last ligand, in eV", "methods_and_checks": ["A model of a step in thermal atomic layer etching. Materials and reagents are varied systematically, so this pair needn't be a known or workable etch. Each value is the energy of its equation's right side less the left, so a large positive one is a very unfavourable step. What isn't in square brackets is a gas. Each gas is the one written molecule, though some would condense or form dimers, as those of Al and Ga do strongly. Plane-wave PAW DFT, with no zero-point terms. Learned potentials proposed the structures, r²SCAN+rVV10 converged them, and any other method is a single point on those. RPBE has no dispersion term, so can put a state that dispersion binds, as it does a large adsorbed molecule, far too high. This sort of step hasn't been checked against measurements on surfaces. With two or more ligands on the atom, one search alone can miss a far lower form. "], "members": [{"member": "1", "note": "[surface] + N₂H₄ → [Mn with 1 N₂H₄]. With 1 N₂H₄, 1 of the surface's own Cl has gone to a new site, and that state's energy includes this, on which the methods can differ much. RPBE is less sure here.", "r²SCAN+rVV10": -1.29, "HSE06-D3(BJ)": -1.17, "rev-vdW-DF2": -1.19, "RPBE": -0.54, "ωB97M-V": -1.22}, {"member": "2", "note": "[Mn with 1 N₂H₄] + N₂H₄ → [Mn with 2 N₂H₄]. With 1 N₂H₄, 1 of the surface's own Cl has gone to a new site, and that state's energy includes this, on which the methods can differ much. With 2 N₂H₄, 1 of the surface's own Cl has gone to a new site, and that state's energy includes this, on which the methods can differ much. RPBE is less sure here.", "r²SCAN+rVV10": -1.44, "HSE06-D3(BJ)": -1.36, "rev-vdW-DF2": -1.29, "RPBE": -0.74, "ωB97M-V": -1.45}], "agreement": {"margin": 0.03, "all methods but RPBE": {"on_each_member's_sign": {"agree": 2, "disagree": 0}, "on_each_pair's_order": {"agree": 1, "disagree": 0}}, "all methods": {"on_each_member's_sign": {"agree": 2, "disagree": 0}, "on_each_pair's_order": {"agree": 1, "disagree": 0}}, "HSE06-D3(BJ) against r²SCAN+rVV10": {"on_each_member's_sign": {"agree": 2, "disagree": 0}, "on_each_pair's_order": {"agree": 1, "disagree": 0}, "mean_difference": 0.1, "mean_absolute_difference_as_percent_of_the_mean_size": 7.3, "mean_absolute_difference_in_changes_between_members_as_percent_of_their_mean_size": 26.7}, "rev-vdW-DF2 against r²SCAN+rVV10": {"on_each_member's_sign": {"agree": 2, "disagree": 0}, "on_each_pair's_order": {"agree": 1, "disagree": 0}, "mean_difference": 0.125, "mean_absolute_difference_as_percent_of_the_mean_size": 9.2, "mean_absolute_difference_in_changes_between_members_as_percent_of_their_mean_size": 33.3}, "ωB97M-V against r²SCAN+rVV10": {"on_each_member's_sign": {"agree": 2, "disagree": 0}, "on_each_pair's_order": {"agree": 1, "disagree": 0}, "mean_difference": 0.03, "mean_absolute_difference_as_percent_of_the_mean_size": 2.9, "mean_absolute_difference_in_changes_between_members_as_percent_of_their_mean_size": 53.3}, "RPBE against r²SCAN+rVV10": {"on_each_member's_sign": {"agree": 2, "disagree": 0}, "on_each_pair's_order": {"agree": 1, "disagree": 0}, "mean_difference": 0.725, "mean_absolute_difference_as_percent_of_the_mean_size": 53.1, "mean_absolute_difference_in_changes_between_members_as_percent_of_their_mean_size": 33.3}}}, {"quantity": "the energy for the atom to leave with its ligands, in eV", "methods_and_checks": ["A model of a step in thermal atomic layer etching. Materials and reagents are varied systematically, so this pair needn't be a known or workable etch. Each value is the energy of its equation's right side less the left, so a large positive one is a very unfavourable step. What isn't in square brackets is a gas. Each gas is the one written molecule, though some would condense or form dimers, as those of Al and Ga do strongly. Plane-wave PAW DFT, with no zero-point terms. Learned potentials proposed the structures, r²SCAN+rVV10 converged them, and any other method is a single point on those. RPBE has no dispersion term, so can put a state that dispersion binds, as it does a large adsorbed molecule, far too high. This sort of step hasn't been checked against measurements on surfaces. With two or more ligands on the atom, one search alone can miss a far lower form. "], "members": [{"member": "1", "note": "[Mn with 1 N₂H₄] → [vacancy] + MnCl₂(N₂H₄). With 1 N₂H₄, 1 of the surface's own Cl has gone to a new site, and that state's energy includes this, on which the methods can differ much. RPBE is less sure here.", "r²SCAN+rVV10": 2.94, "HSE06-D3(BJ)": 3.05, "rev-vdW-DF2": 2.45, "RPBE": 0.82, "ωB97M-V": 3.14}, {"member": "2", "note": "[Mn with 2 N₂H₄] → [vacancy] + MnCl₂(N₂H₄)₂. With 2 N₂H₄, 1 of the surface's own Cl has gone to a new site, and that state's energy includes this, on which the methods can differ much.", "r²SCAN+rVV10": 3.16, "HSE06-D3(BJ)": 3.28, "rev-vdW-DF2": 2.65, "RPBE": 0.86, "ωB97M-V": 3.38}], "agreement": {"margin": 0.03, "all methods but RPBE": {"on_each_member's_sign": {"agree": 2, "disagree": 0}, "on_each_pair's_order": {"agree": 1, "disagree": 0}}, "all methods": {"on_each_member's_sign": {"agree": 2, "disagree": 0}, "on_each_pair's_order": {"agree": 1, "disagree": 0}}, "HSE06-D3(BJ) against r²SCAN+rVV10": {"on_each_member's_sign": {"agree": 2, "disagree": 0}, "on_each_pair's_order": {"agree": 1, "disagree": 0}, "mean_difference": 0.115, "mean_absolute_difference_as_percent_of_the_mean_size": 3.8, "mean_absolute_difference_in_changes_between_members_as_percent_of_their_mean_size": 4.5}, "rev-vdW-DF2 against r²SCAN+rVV10": {"on_each_member's_sign": {"agree": 2, "disagree": 0}, "on_each_pair's_order": {"agree": 1, "disagree": 0}, "mean_difference": -0.5, "mean_absolute_difference_as_percent_of_the_mean_size": 16.4, "mean_absolute_difference_in_changes_between_members_as_percent_of_their_mean_size": 9.1}, "ωB97M-V against r²SCAN+rVV10": {"on_each_member's_sign": {"agree": 2, "disagree": 0}, "on_each_pair's_order": {"agree": 1, "disagree": 0}, "mean_difference": 0.21, "mean_absolute_difference_as_percent_of_the_mean_size": 6.9, "mean_absolute_difference_in_changes_between_members_as_percent_of_their_mean_size": 9.1}, "RPBE against r²SCAN+rVV10": {"on_each_member's_sign": {"agree": 2, "disagree": 0}, "on_each_pair's_order": {"agree": 1, "disagree": 0}, "mean_difference": -2.21, "mean_absolute_difference_as_percent_of_the_mean_size": 72.5, "mean_absolute_difference_in_changes_between_members_as_percent_of_their_mean_size": 81.8}}}, {"quantity": "the energy of the whole removal from this site, in eV", "methods_and_checks": ["A model of a step in thermal atomic layer etching. Materials and reagents are varied systematically, so this pair needn't be a known or workable etch. Each value is the energy of its equation's right side less the left, so a large positive one is a very unfavourable step. What isn't in square brackets is a gas. Each gas is the one written molecule, though some would condense or form dimers, as those of Al and Ga do strongly. Plane-wave PAW DFT, with no zero-point terms. Learned potentials proposed the structures, r²SCAN+rVV10 converged them, and any other method is a single point on those. RPBE has no dispersion term, so can put a state that dispersion binds, as it does a large adsorbed molecule, far too high. This sort of step hasn't been checked against measurements on surfaces. With two or more ligands on the atom, one search alone can miss a far lower form. "], "members": [{"member": "1", "note": "[surface] + N₂H₄ → [vacancy] + MnCl₂(N₂H₄).", "r²SCAN+rVV10": 1.65, "HSE06-D3(BJ)": 1.89, "rev-vdW-DF2": 1.26, "RPBE": 0.28, "ωB97M-V": 1.92}, {"member": "2", "note": "[surface] + 2 N₂H₄ → [vacancy] + MnCl₂(N₂H₄)₂.", "r²SCAN+rVV10": 0.43, "HSE06-D3(BJ)": 0.75, "rev-vdW-DF2": 0.17, "RPBE": -0.41, "ωB97M-V": 0.71}], "agreement": {"margin": 0.03, "all methods but RPBE": {"on_each_member's_sign": {"agree": 2, "disagree": 0}, "on_each_pair's_order": {"agree": 1, "disagree": 0}}, "all methods": {"on_each_member's_sign": {"agree": 1, "disagree": 1}, "on_each_pair's_order": {"agree": 1, "disagree": 0}}, "HSE06-D3(BJ) against r²SCAN+rVV10": {"on_each_member's_sign": {"agree": 2, "disagree": 0}, "on_each_pair's_order": {"agree": 1, "disagree": 0}, "mean_difference": 0.28, "mean_absolute_difference_as_percent_of_the_mean_size": 26.9, "mean_absolute_difference_in_changes_between_members_as_percent_of_their_mean_size": 6.6}, "rev-vdW-DF2 against r²SCAN+rVV10": {"on_each_member's_sign": {"agree": 2, "disagree": 0}, "on_each_pair's_order": {"agree": 1, "disagree": 0}, "mean_difference": -0.325, "mean_absolute_difference_as_percent_of_the_mean_size": 31.2, "mean_absolute_difference_in_changes_between_members_as_percent_of_their_mean_size": 10.7}, "ωB97M-V against r²SCAN+rVV10": {"on_each_member's_sign": {"agree": 2, "disagree": 0}, "on_each_pair's_order": {"agree": 1, "disagree": 0}, "mean_difference": 0.275, "mean_absolute_difference_as_percent_of_the_mean_size": 26.4, "mean_absolute_difference_in_changes_between_members_as_percent_of_their_mean_size": 0.8}, "RPBE against r²SCAN+rVV10": {"on_each_member's_sign": {"agree": 1, "disagree": 1}, "on_each_pair's_order": {"agree": 1, "disagree": 0}, "mean_difference": -1.1, "mean_absolute_difference_as_percent_of_the_mean_size": 106.2, "mean_absolute_difference_in_changes_between_members_as_percent_of_their_mean_size": 43.4}}}, {"quantity": "the energy of the whole removal from the bulk crystal, in eV", "methods_and_checks": ["A model of a step in thermal atomic layer etching. Materials and reagents are varied systematically, so this pair needn't be a known or workable etch. Each value is the energy of its equation's right side less the left, so a large positive one is a very unfavourable step. What isn't in square brackets is a gas. Each gas is the one written molecule, though some would condense or form dimers, as those of Al and Ga do strongly. Plane-wave PAW DFT, with no zero-point terms. Learned potentials proposed the structures, r²SCAN+rVV10 converged them, and any other method is a single point on those. RPBE has no dispersion term, so can put a state that dispersion binds, as it does a large adsorbed molecule, far too high. This sort of step hasn't been checked against measurements on surfaces. With two or more ligands on the atom, one search alone can miss a far lower form. "], "members": [{"member": "1", "note": "[Mn's share of the crystal] + N₂H₄ → MnCl₂(N₂H₄).", "r²SCAN+rVV10": 1.13, "HSE06-D3(BJ)": 1.28, "rev-vdW-DF2": 0.85, "RPBE": 0.07, "ωB97M-V": 1.3}, {"member": "2", "note": "[Mn's share of the crystal] + 2 N₂H₄ → MnCl₂(N₂H₄)₂.", "r²SCAN+rVV10": -0.09, "HSE06-D3(BJ)": 0.14, "rev-vdW-DF2": -0.24, "RPBE": -0.62, "ωB97M-V": 0.09}], "agreement": {"margin": 0.03, "all methods but RPBE": {"on_each_member's_sign": {"agree": 1, "disagree": 1}, "on_each_pair's_order": {"agree": 1, "disagree": 0}}, "all methods": {"on_each_member's_sign": {"agree": 1, "disagree": 1}, "on_each_pair's_order": {"agree": 1, "disagree": 0}}, "HSE06-D3(BJ) against r²SCAN+rVV10": {"on_each_member's_sign": {"agree": 1, "disagree": 1}, "on_each_pair's_order": {"agree": 1, "disagree": 0}, "mean_difference": 0.19, "mean_absolute_difference_as_percent_of_the_mean_size": 31.1, "mean_absolute_difference_in_changes_between_members_as_percent_of_their_mean_size": 6.6}, "rev-vdW-DF2 against r²SCAN+rVV10": {"on_each_member's_sign": {"agree": 2, "disagree": 0}, "on_each_pair's_order": {"agree": 1, "disagree": 0}, "mean_difference": -0.215, "mean_absolute_difference_as_percent_of_the_mean_size": 35.2, "mean_absolute_difference_in_changes_between_members_as_percent_of_their_mean_size": 10.7}, "ωB97M-V against r²SCAN+rVV10": {"on_each_member's_sign": {"agree": 1, "disagree": 1}, "on_each_pair's_order": {"agree": 1, "disagree": 0}, "mean_difference": 0.175, "mean_absolute_difference_as_percent_of_the_mean_size": 28.7, "mean_absolute_difference_in_changes_between_members_as_percent_of_their_mean_size": 0.8}, "RPBE against r²SCAN+rVV10": {"on_each_member's_sign": {"agree": 2, "disagree": 0}, "on_each_pair's_order": {"agree": 1, "disagree": 0}, "mean_difference": -0.795, "mean_absolute_difference_as_percent_of_the_mean_size": 130.3, "mean_absolute_difference_in_changes_between_members_as_percent_of_their_mean_size": 43.4}}}]}